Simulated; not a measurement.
{"series": "Competing phases: a (111) superlattice of perovskite SrZrO₃ and BaZrO₃, stress-free", "what_changes": "the number of planes of each", "about": "These values are gathered from the members' own records, and the series may have further members that aren't given here. A pair of members is compared in the methods that have both. The methods disagree on it if two put it in opposite orders, each by more than any stated margin, and it's otherwise too close to tell if one is within that margin. Signs are counted likewise. A percentage is null where the mean size is within the margin. Agreement between methods doesn't show that they're right.", "quantities": [{"quantity": "its energy over the compounds into which it could split, in meV per formula unit", "methods_and_checks": ["DFT in VASP at 0 K, in small ordered cells, from structures that the learned potential PET-MAD proposed. Each functional has its own relaxations, but for HSE06, which is on the r²SCAN+rVV10 structures. For such cells it has no check against measurements."], "members": [{"member": "3 and 1", "r²SCAN+rVV10": 45.2, "PBEsol": 36.8, "LDA": 39.6, "HSE06": 44.4}, {"member": "1 and 1", "r²SCAN+rVV10": 66.0, "PBEsol": 51.9, "LDA": 55.5, "HSE06": 60.7}, {"member": "2 and 2", "r²SCAN+rVV10": 56.0, "PBEsol": 47.3, "LDA": 51.5, "HSE06": 54.5}], "agreement": {"margin": 1.5, "all methods": {"on_each_member's_sign": {"agree": 3, "disagree": 0}, "on_each_pair's_order": {"agree": 3, "disagree": 0}}, "PBEsol against r²SCAN+rVV10": {"on_each_member's_sign": {"agree": 3, "disagree": 0}, "on_each_pair's_order": {"agree": 3, "disagree": 0}, "mean_difference": -10.4, "mean_absolute_difference_as_percent_of_the_mean_size": 18.7, "mean_absolute_difference_in_changes_between_members_as_percent_of_their_mean_size": 27.4}, "LDA against r²SCAN+rVV10": {"on_each_member's_sign": {"agree": 3, "disagree": 0}, "on_each_pair's_order": {"agree": 3, "disagree": 0}, "mean_difference": -6.87, "mean_absolute_difference_as_percent_of_the_mean_size": 12.3, "mean_absolute_difference_in_changes_between_members_as_percent_of_their_mean_size": 28.8}, "HSE06 against r²SCAN+rVV10": {"on_each_member's_sign": {"agree": 3, "disagree": 0}, "on_each_pair's_order": {"agree": 3, "disagree": 0}, "mean_difference": -2.53, "mean_absolute_difference_as_percent_of_the_mean_size": 4.5, "mean_absolute_difference_in_changes_between_members_as_percent_of_their_mean_size": 21.6}}}]}